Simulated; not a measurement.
{"formula": "LiMg2AtO6", "space_group": "R3", "property": "effective masses", "method": {"name": "r²SCAN without spin–orbit coupling or phonons, as the bare bands' conductivity masses, averaged over each edge's carriers at 300 K", "program": "The DFT code and BoltzTraP2 26.3.1"}, "notes": ["A carrier's mass is the harmonic mean over directions.", "The distance to the next band is the least at one k-point, among the states within 0.1 eV of the edge.", "Spin–orbit coupling on its heavy atoms can change the masses markedly.", "Coordinates of k are in the reciprocal axes of the conventional cell.", "The remaining notes are on the crystal's structure and ground state.", "Nearly all the compounds of At from which the hull is built are copies of like elements' compounds, so a missing competing phase is likelier than usual.", "Spin–orbit coupling, left out unless a result names it, is strong in At. In our r²SCAN tests it raised four astatides' formation energies by 0.2 eV per At atom, lowered KAtF₄'s by as much, and narrowed the astatides' gaps by up to 0.9 eV.", "The gap in r²SCAN is typically 20 to 30% too narrow, by our tests."], "caution": "Some of these results are doubtful; see the notes after them.", "values": {"electron_mass_mₑ": 0.7, "electron_masses_by_direction_mₑ": {"in the ab plane": 0.71, "along c": 0.7}, "electron_density_of_states_mass_mₑ": 0.66, "effective_density_of_conduction_states_at_300_K_per_cm3": 1.3e+19, "conduction_bottom_at": "Γ", "distance_to_the_next_conduction_band_eV": "over 5", "hole_mass_mₑ": 7.1, "hole_masses_by_direction_mₑ": {"in the ab plane": 6.2, "along c": 10}, "hole_density_of_states_mass_mₑ": 18, "effective_density_of_valence_states_at_300_K_per_cm3": 1.9e+21, "valence_top_at": "zone-boundary point k = (0, 0.5, 1)", "distance_to_the_next_valence_band_eV": 0.03}, "structure": {"cell": {"a": 5.239, "c": 14.302}, "sites": [["Li", "3a", 0, 0, 0], ["Mg", "3a", 0, 0, 0.2217], ["Mg", "3a", 0, 0, 0.7306], ["At", "3a", 0, 0, 0.5293], ["O", "9b", 0.0175, 0.3263, 0.1265], ["O", "9b", 0.0456, 0.6779, 0.286]], "relaxed_in": "r²SCAN", "starting_structure": "a guess, made by putting other elements into another crystal's structure, with its cell estimated from like compounds, by learned potentials and a fit to DFT's volumes"}, "ground_state": {"method": "r²SCAN", "program": "dft", "energy_above_hull_meV_per_atom": 80, "magnetic_order": "none"}, "notes_on_the_results": {"notes": ["Electrons, whose edge lies at Γ: 0.71 mₑ in the ab plane and 0.70 along c, with a harmonic mean of 0.70. Their density-of-states mass, with all bands and valleys, is 0.66 mₑ. At the edge's own wavevector, the next band lies 5.50 eV higher. Among the states within 0.1 eV of the edge, that vertical distance falls to about 5.33 eV."], "on_the_method": {"known_error": "We have no test on bands as narrow as its holes', whose masses depend strongly on the functional, and whose real carriers often hop as small polarons, while in our tests the electrons' masses of 12 semiconductors were 8% off HSE06's."}}, "run_times": {"this_property": ["r²SCAN single point with band energies, 2 runs (10 atoms, 98 k-points): 23 s (bands at 78 k-points) and 41 s (bands at 179 k-points) on 4 vCPUs (Intel Xeon).", "r²SCAN single point with band energies, 3 runs (10 atoms, 98 k-points): from 7 s (bands at 301 k-points) to 19 s (bands at 320 k-points) on 16 vCPUs, summing to 44 s.", "BoltzTraP2, band interpolation and Boltzmann transport (10 atoms, 6 bands, 518 irreducible k-points): 14 s on 4 vCPUs (AMD EPYC).", "Together these used 17 vCPU-minutes."]}}